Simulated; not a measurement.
{"material": "Pm-3n W(111) on Fm-3m ZrO₂(111)", "family": "metals on semiconductors and insulators", "design": {"substrate": "ZrO2 Fm-3m", "film": "W Pm-3n", "fit": 1}, "method": "One abrupt interface between two stoichiometric slabs in vacuum, at 0 K, with the film strained to the substrate. Indices are on the axes of each space group's standard setting. Each crystal was relaxed beforehand in r²SCAN+rVV10 in VASP. The learned potential PET-MAD ranked its faces and endings, and with D3 chose the arrangement, and but for magnetic metals and some other magnets set the film's thinning and inner displacements and each slab's far face, which DFT holds as they are. r²SCAN+rVV10 in our DFT code (PAW, 480 eV, dipole correction) relaxed up to 6 Å on each side of the interface, and the same atoms of each slab alone, for up to three pairs of endings. The values are those of the pair with the highest work of separation less the cost of its two cuts, which is the potential's less what the bare slabs gain in DFT. Band edges are those of the unstrained bulk crystals in HSE06, plus any spin–orbit shift from r²SCAN in VASP, lined up by the atoms' potentials in each slab's middle, and followed to the interface along any field there.", "check_against_measurements": {"summary": "The barriers were compared with published measurements on 249 pairs, whatever face was measured and with a pair's two barriers related by its measured gap, and were 0.45 eV off for electrons and 0.53 for holes (root mean square), with the largest misses on wide gaps. Their differences between two substrates under one metal beat predicting none, though for electrons only narrowly without the gaps of over 5 eV, but those between two metals on one substrate didn't: they were 0.44 eV off against 0.38, though 70% of those measured at 0.2 eV or more had the right sign. The works were compared with those of 62 pairs, mostly from liquid drops on ceramics or glass and then raised by 28% (the median by which the solid metals' calculated surface energies exceed their liquids' measured surface tensions), and were 0.76 J/m² too high on average, most of all on nitrides, SiC and diamond, and their differences were worse than predicting none (1.04 against 0.54 J/m²). The dipole is unchecked. Where two metals' barriers were calculated to differ by 0.65 eV or more, the measured difference was typically a third of that, so a ranking of metals is the calculation's, and may not hold in real contacts. The 25 electron barriers that were calculated at 0.6 eV or less, with 1.5 eV or more for holes, were 0.5 eV too low on average. About a fifth of the library was added after this comparison: most of its magnets, ordered alloys and semimetals, every crystal of over 24 atoms, and those with Pr, Nd or a noble gas. Eleven electron barriers with those metals, seven of them Cr's, were then 0.77 eV off, or 0.43 without Cr on BN, which was 2.2 eV too low. Three more were stopped unfinished.", "properties": {"electron barrier": {"bar": "missed, with an error in a change of substrate of 0.63 eV, against a bar of 0.40 and 1.31 for predicting no change", "least_change_taken_as_resolved": "0.65 eV"}, "hole barrier": {"bar": "missed, with an error in a change of substrate of 0.80 eV, against a bar of 0.40 and 1.71 for predicting no change", "least_change_taken_as_resolved": "0.8 eV"}}, "failed": {"a barrier's change between two metals on one substrate": "an error of 0.44 eV, against a bar of 0.40 and 0.38 for predicting no change", "work of separation": "an error in a change of 1.04 J/m², against a bar of 0.45 and 0.54 for predicting no change"}}, "known_limit": "Against measurements of liquid metals on crystals with a gap, this method's works of separation did worse than predicting no change. They are those of ideal, clean faces, and can be many times the measured ones, above all on diamond, SiC and nitrides. Our DFT code often warns that a k-mesh, which is shifted off Γ, lacks the crystal's symmetry. For 107 bulk crystals with that warning, the HSE06 gaps were within 0.1 eV of VASP's. Its effect on the slabs is untested.", "warnings": ["Nothing tests how far the two crystals would react in time, or whether this interface could be grown. Other faces, endings or oxygen contents can give very different values."], "substrate": {"formula": "ZrO2", "space_group": "Fm-3m", "lattice_lengths_A": [5.081, 5.081, 5.081], "face": "(111)", "cells_in_the_ending": 1, "outer_planes_before_relaxing": "O, Zr at 0.7 Å, O at 1.5 Å, O at 2.9 Å", "on_the_relaxed_bare_face": "each element's outermost atom lies at a depth of 0.0 Å for O and 0.8 Å for Zr", "hse06_gap_eV": 5.0, "r2scan_rvv10_gap_without_spin_orbit_coupling_eV": 3.89, "spin_orbit_coupling_included": true, "bare_ionisation_energy_eV": 7.88, "bare_electron_affinity_eV": 2.88}, "film": {"formula": "W", "space_group": "Pm-3n", "lattice_lengths_A": [5.037, 5.037, 5.037], "face": "(111)", "cells_in_the_ending": 1, "outer_planes_before_relaxing": "W, W₃ at 0.7 Å, W at 1.5 Å, W₃ at 2.2 Å", "note": "The lattice lengths are the unstrained crystal's, and the bare levels the strained film's.", "bare_work_function_eV": 4.32}, "fit": "1 cell of W(111) on 4 of ZrO₂(111), with [1-10] along [10-1], in 44.7 Å² and 116 atoms; the film is strained by +0.9% and +0.9% in the plane and −0.7% along its normal", "values": {"electron_barrier_eV": 1.37, "hole_barrier_eV": 3.63, "work_of_separation_J_per_m2": 2.79, "shortest_distance_across_A": 2.0, "interface_dipole_eV": 0.07}, "standard_errors": {}, "definitions": {"electron_barrier_eV": "The substrate's conduction edge less the Fermi level.", "hole_barrier_eV": "The Fermi level less the substrate's valence edge.", "work_of_separation_J_per_m2": "The energy to part the interface into two relaxed slabs, with the film still strained.", "shortest_distance_across_A": "The shortest distance between an atom of the substrate and one of the film.", "interface_dipole_eV": "How far joining raises the film's levels against the substrate's, from where a common vacuum level puts them."}, "search": ["the learned potential PET-MAD, with D3's dispersion, relaxed 32 placings of 2 pairs of endings, and has a work of separation of 2.85 J/m² for this one", "ZrO₂ ends, before relaxing and in one cell of its face, in O, Zr at 0.7 Å, O at 1.5 Å, O at 2.9 Å", "W ends, before relaxing and in one cell of its face, in W, W₃ at 0.7 Å, W at 1.5 Å, W₃ at 2.2 Å"], "other_endings": ["in the same DFT with W ending in W₃, W at 0.7 Å, W₃ at 1.5 Å, W at 2.2 Å, which ranks 0.35 J/m² behind: electron barrier 1.14 eV, hole barrier 3.86 eV, dipole +0.46 eV and work of separation 2.43 J/m², with a bare work function of 4.47 eV for W and W–O nearest across (its joined cell's furthest atom, of W, moved 0.53 Å)"], "bonding": "shortest distance across 2.00 Å (W–O, the film's atom first); contacts within 1.17 times their covalent radii and 0.7 Å of both atoms' shortest: W–O 8.9 per nm² at 2.00–2.06 Å, W–Zr 2.2 per nm² at 3.11 Å", "structure": {"cell_A": [[7.185, 0.0, 0.0], [-3.593, 6.223, 0.0], [0.0, 0.0, 44.8]], "symbols": "O Zr O O Zr O O Zr O O Zr O O Zr O O Zr O O Zr O O Zr O O Zr O O Zr O O Zr O O Zr O O Zr O O Zr O O Zr O O Zr O O Zr O O Zr O O Zr O O Zr O O Zr O O Zr O O Zr O O Zr O O Zr O O Zr O O Zr O O Zr O W W W W W W W W W W W W W W W W W W W W W W W W W W W W W W W W", "substrate_atoms": 84, "positions_from_the_learned_potential_A": [[0.0, 2.07, 6.83], [3.59, 6.21, 7.63], [1.8, 1.04, 8.37], [3.59, 6.22, 9.77], [1.79, 1.03, 10.52], [0.0, 2.07, 11.25], [1.8, 1.04, 12.72], [0.0, 2.07, 13.45], [-0.0, 0.0, 14.19], [0.0, 2.07, 15.65], [-0.0, 0.0, 16.39], [1.8, 1.04, 17.12], [-0.0, 0.0, 18.59], [1.8, 1.04, 19.32], [0.0, 2.07, 20.05], [1.8, 1.04, 21.44], [-0.01, 2.08, 22.22], [0.17, 0.1, 23.1], [-0.23, 2.23, 24.66], [3.59, 6.17, 25.15], [1.8, 1.04, 25.59], [-1.79, 5.19, 6.83], [5.39, 3.1, 7.63], [0.0, 4.15, 8.37], [5.39, 3.11, 9.77], [-0.0, 4.15, 10.52], [-1.8, 5.18, 11.25], [-0.0, 4.15, 12.72], [-1.8, 5.19, 13.45], [5.39, 3.11, 14.19], [-1.8, 5.19, 15.65], [-1.8, 3.11, 16.39], [-0.0, 4.15, 17.12], [-1.8, 3.11, 18.59], [-0.0, 4.15, 19.32], [-1.8, 5.19, 20.05], [0.11, 4.21, 21.58], [-1.8, 5.17, 22.22], [-1.8, 3.11, 22.62], [-1.82, 4.91, 24.66], [5.39, 3.11, 25.71], [0.28, 4.39, 26.23], [3.6, 2.07, 6.83], [-0.0, 6.21, 7.63], [5.39, 1.04, 8.37], [0.0, 6.22, 9.77], [5.38, 1.03, 10.52], [3.59, 2.07, 11.25], [5.39, 1.04, 12.72], [3.59, 2.07, 13.45], [3.59, 0.0, 14.19], [3.59, 2.07, 15.65], [3.59, 0.0, 16.39], [5.39, 1.04, 17.12], [3.59, 0.0, 18.59], [5.39, 1.04, 19.32], [3.59, 2.07, 20.05], [5.39, 0.92, 21.59], [3.61, 2.08, 22.22], [3.41, 0.09, 23.09], [3.85, 2.19, 24.66], [3.63, 0.02, 25.15], [5.46, 0.67, 26.23], [1.8, 5.19, 6.83], [1.79, 3.1, 7.63], [3.59, 4.15, 8.37], [1.8, 3.11, 9.77], [3.59, 4.15, 10.52], [1.8, 5.18, 11.25], [3.59, 4.15, 12.72], [1.8, 5.19, 13.45], [1.8, 3.11, 14.19], [1.8, 5.19, 15.65], [1.8, 3.11, 16.39], [3.59, 4.15, 17.12], [1.8, 3.11, 18.59], [3.59, 4.15, 19.32], [1.8, 5.19, 20.05], [3.49, 4.21, 21.58], [1.8, 5.19, 22.19], [1.8, 2.91, 23.1], [1.8, 5.19, 24.3], [1.75, 3.14, 25.15], [3.24, 4.27, 26.22], [0.73, 2.34, 37.97], [-2.36, 5.66, 37.97], [3.51, 1.33, 37.96], [-1.77, 3.11, 37.5], [2.63, 3.63, 36.77], [6.35, 0.45, 36.77], [0.07, 5.25, 36.77], [1.82, 1.04, 35.95], [4.49, 4.61, 35.29], [4.56, 1.57, 35.29], [-0.02, 3.15, 35.29], [1.81, 5.19, 34.61], [-0.88, 5.71, 33.88], [2.71, 2.59, 33.88], [0.02, 1.03, 33.88], [-1.78, 3.11, 33.14], [4.51, 0.5, 32.42], [0.93, 3.64, 32.42], [3.59, 5.19, 32.42], [1.81, 1.04, 31.67], [-0.86, 1.57, 31.02], [-0.9, 4.68, 31.02], [3.61, 3.09, 31.02], [1.81, 5.19, 30.22], [0.98, 2.65, 29.53], [-2.76, 5.73, 29.55], [3.62, 0.96, 29.53], [-1.78, 3.11, 28.83], [3.01, 3.7, 28.12], [6.1, 0.75, 28.11], [-0.09, 4.9, 28.12], [1.8, 1.03, 27.68]], "relaxed_positions_A": [[0.0, 2.07, 6.83], [3.59, 6.21, 7.63], [1.8, 1.04, 8.37], [3.59, 6.22, 9.77], [1.79, 1.03, 10.52], [0.0, 2.07, 11.25], [1.8, 1.04, 12.72], [0.0, 2.07, 13.45], [0.0, 0.0, 14.19], [0.0, 2.07, 15.65], [0.0, 0.0, 16.39], [1.8, 1.04, 17.12], [0.0, 0.0, 18.59], [1.8, 1.04, 19.32], [0.0, 2.07, 20.05], [1.8, 1.04, 21.42], [-0.01, 2.08, 22.27], [0.16, 0.11, 23.09], [-0.24, 2.25, 24.61], [3.59, 6.17, 25.17], [1.8, 1.04, 25.47], [-1.79, 5.19, 6.83], [5.39, 3.1, 7.63], [0.0, 4.15, 8.37], [5.39, 3.11, 9.77], [-0.0, 4.15, 10.52], [-1.8, 5.18, 11.25], [0.0, 4.15, 12.72], [-1.8, 5.19, 13.45], [5.39, 3.11, 14.19], [-1.8, 5.19, 15.65], [-1.8, 3.11, 16.39], [0.0, 4.15, 17.12], [-1.8, 3.11, 18.59], [0.0, 4.15, 19.32], [-1.8, 5.19, 20.05], [0.11, 4.21, 21.56], [-1.8, 5.17, 22.26], [-1.8, 3.11, 22.59], [-1.83, 4.89, 24.61], [5.39, 3.11, 25.7], [0.27, 4.39, 26.21], [3.6, 2.07, 6.83], [-0.0, 6.21, 7.63], [5.39, 1.04, 8.37], [0.0, 6.22, 9.77], [5.38, 1.03, 10.52], [3.59, 2.07, 11.25], [5.39, 1.04, 12.72], [3.59, 2.07, 13.45], [3.59, 0.0, 14.19], [3.59, 2.07, 15.65], [3.59, 0.0, 16.39], [5.39, 1.04, 17.12], [3.59, 0.0, 18.59], [5.39, 1.04, 19.32], [3.59, 2.07, 20.05], [5.39, 0.91, 21.56], [3.61, 2.08, 22.26], [3.42, 0.09, 23.08], [3.87, 2.19, 24.61], [3.64, 0.02, 25.17], [5.46, 0.69, 26.21], [1.8, 5.19, 6.83], [1.79, 3.1, 7.63], [3.59, 4.15, 8.37], [1.8, 3.11, 9.77], [3.59, 4.15, 10.52], [1.8, 5.18, 11.25], [3.59, 4.15, 12.72], [1.8, 5.19, 13.45], [1.8, 3.11, 14.19], [1.8, 5.19, 15.65], [1.8, 3.11, 16.39], [3.59, 4.15, 17.12], [1.8, 3.11, 18.59], [3.59, 4.15, 19.32], [1.8, 5.19, 20.05], [3.49, 4.21, 21.56], [1.8, 5.19, 22.21], [1.81, 2.92, 23.08], [1.8, 5.19, 24.3], [1.76, 3.14, 25.17], [3.26, 4.26, 26.21], [0.71, 2.35, 37.93], [-2.37, 5.67, 37.93], [3.5, 1.33, 37.93], [-1.78, 3.12, 37.46], [2.62, 3.63, 36.74], [6.34, 0.45, 36.74], [0.06, 5.26, 36.73], [1.81, 1.04, 35.92], [4.48, 4.62, 35.26], [4.55, 1.57, 35.26], [-0.03, 3.15, 35.26], [1.8, 5.19, 34.57], [-0.89, 5.71, 33.85], [2.69, 2.59, 33.85], [0.01, 1.04, 33.85], [-1.79, 3.12, 33.11], [4.49, 0.5, 32.38], [0.93, 3.64, 32.38], [3.58, 5.2, 32.38], [1.8, 1.04, 31.68], [-0.88, 1.57, 30.98], [-0.91, 4.68, 30.97], [3.59, 3.1, 30.98], [1.8, 5.19, 30.13], [0.96, 2.6, 29.54], [-2.73, 5.75, 29.54], [3.58, 0.98, 29.54], [-1.8, 3.11, 28.81], [2.96, 3.58, 28.08], [6.19, 0.77, 28.07], [-0.18, 4.98, 28.07], [1.8, 1.03, 27.53]], "largest_force_eV_per_A": 0.051}, "run_times": ["structure search with the learned potential PET-MAD and D3 (116 atoms): 350 s on 16 vCPUs (AMD EPYC).", "r²SCAN+rVV10 potentials and edges of a bulk crystal in our DFT code (3 atoms): 3 s on 16 vCPUs (AMD EPYC).", "HSE06 band edges of a bulk crystal in our DFT code (3 atoms): 7 s on 16 vCPUs (Intel Xeon).", "r²SCAN+rVV10 relaxation of a slab in our DFT code, 5 runs (32 to 116 atoms): 67 to 528 s each on 16 vCPUs (AMD EPYC).", "r²SCAN+rVV10 single point of a slab in our DFT code, 5 runs (32 to 116 atoms): 29 to 668 s each on 16 vCPUs (AMD EPYC, Intel Xeon)."]}